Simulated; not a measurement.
{"formula": "Sc2BiSb", "space_group": "P6_3/mmc", "property": "plasma frequency and Fermi velocity", "method": {"name": "r²SCAN+rVV10", "program": "The DFT code and BoltzTraP2 26.3.1", "known_error": "In our tests on 28 metals, its plasma frequencies missed the measured ones by 13% in the median and were mostly too high, most of all in the magnets Fe and FeSn, at 1.7 and 2.6 times the measured."}, "notes": ["BoltzTraP2 interpolated the bands from 1408 irreducible k-points. The sums over the Fermi surface are at 300 K, without spin–orbit coupling. The plasma frequency is Drude's, unscreened. All electrons are taken to have one mean free path λ, which isn't calculated. Correlations that make electrons heavier are left out."], "values": {"plasma_frequency_eV": 2.41, "rms_fermi_velocity_1e5_m_per_s": 5.7, "resistivity_times_mean_free_path_1e-16_ohm_m2": 50.6, "lowest_plasma_frequency_eV": 2.18, "highest_plasma_frequency_eV": 2.52, "resistivity_times_mean_free_path_along_best_axis_1e-16_ohm_m2": 45.9, "resistivity_times_mean_free_path_along_worst_axis_1e-16_ohm_m2": 63.7}, "structure": {"cell": {"a": 4.19, "c": 13.775}, "sites": [["Sc", "4f", "1/3", "2/3", 0.6197], ["Bi", "2c", "1/3", "2/3", 0.25], ["Sb", "2a", 0, 0, 0]], "relaxed_in": "r²SCAN+rVV10", "starting_structure": "a guess, made by putting other elements into another crystal's structure, and relaxing or resizing it with learned potentials"}, "ground_state": {"method": "r²SCAN+rVV10", "program": "dft", "energy_above_hull_meV_per_atom": 0, "magnetic_order": "none"}, "notes_on_the_results": {"notes": ["The plasma frequency is 2.52 eV in the ab plane and 2.18 along c, with a root mean square of 2.41. On their own k-mesh, these sums have 0.18 states per eV and atom at the Fermi level.", "The resistivity times λ is 45.9 × 10⁻¹⁶ Ω m² in the ab plane and 63.7 along c, with a harmonic mean of 50.6.", "The remaining notes are on the crystal's structure and ground state.", "An estimate puts this formula's other structure higher. It rests on a stored DFT result in the DFT code's r²SCAN, shifted by a fit to the scale of the DFT code's r²SCAN+rVV10. Only the shift depends on a structure that a learned potential relaxed."]}, "run_times": {"this_property": ["r²SCAN+rVV10 single point with band energies (8 atoms, 300 k-points, bands at 48 k-points): 17 s on 4 vCPUs (AMD EPYC).", "r²SCAN+rVV10 single point with band energies, 8 runs (8 atoms, 300 k-points): from 7 s (bands at 90 k-points) to 37 s (bands at 1,408 k-points) on 16 vCPUs (AMD EPYC), summing to 2.0 min.", "BoltzTraP2, band interpolation and Boltzmann transport, 5 runs (8 atoms): from 3 s (6 bands, 48 irreducible k-points) to 17 s (7 bands, 1,408 irreducible k-points) on 4 vCPUs (Intel Xeon), summing to 33 s.", "Together these used 36 vCPU-minutes."]}}